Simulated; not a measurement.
{"formula": "Ra2EuWO6", "space_group": "Fm-3m", "property": "orbital make-up of the electronic states", "method": {"name": "r²SCAN, with Löwdin's projections of the states", "program": "our DFT code", "known_error": "In our tests on 61 crystals, our DFT code and VASP agreed within 0.05 eV on a centre and 1 point on a share nine times in ten, but another choice of orbitals often changes a share by 10 to 60% of itself, and typically moves a centre by 0.1 eV, or by 0.3 for an early metal's d and 0.7 for a metal's p."}, "notes": ["Our DFT code projects the states on free atoms' orbitals, made orthogonal by Löwdin's method, and our own script averages over energy, so counts and shares are approximate.", "A shell's centre is the mean energy of the middle 80% of its filled states, over all its element's atoms, and its marks are the means around their 10% and 90% points. Its count includes its share of the bonds, so a formally empty shell has one too.", "What a shell has below the lowest energy that is counted, as in the 2s bands of N, O and F, is left out, so its count can be short.", "Energies are from the Fermi level, and states are counted down to −12 eV. A shell may have gaps between its marks, so its centre is a mean and needn't be a level. Weight in a distant band can pull a mark far out, and the centre too.", "Densities of states are of both spins, and are converged to about 5%, except beside narrow peaks and in dips. Those at the Fermi level are averaged over about 0.1 eV, so beside a steep edge they take in its tail.", "The rest of the states lies in shells that aren't named, such as most elements' outer s, or in no orbital, as between the atoms. Most metals' empty p shells aren't projected on, so their neighbours' counts and shares take in part of that weight.", "The empty d shell of Ra is projected on for the shares, and not for the counts.", "The d shells of Ra and Eu are wide enough to take in part of the neighbours' states, so their weight in the filled states and at the Fermi level can be too high.", "These states are calculated without spin–orbit coupling, which would split Eu 4f and W 5d.", "The remaining notes are on the crystal's structure and ground state.", "Nearly all the compounds of Ra from which the hull is built are copies of like elements' compounds, so a missing competing phase is likelier than usual.", "r²SCAN can make the volume of a compound of divalent Eu 5% too small.", "r²SCAN can choose the wrong magnetic order in a metal."], "caution": "Some of these results are doubtful; see the notes after them.", "structure": {"cell": {"a": 8.634}, "sites": [["Ra", "8c", 0.25, 0.25, 0.25], ["Eu", "4a", 0, 0, 0], ["W", "4b", 0.5, 0.5, 0.5], ["O", "24e", 0.275, 0, 0]], "relaxed_in": "r²SCAN", "starting_structure": "a guess, made by putting other elements into another crystal's structure, with its cell estimated from like compounds, by learned potentials and a fit to DFT's volumes"}, "values": {"filled_shells": {"Eu 5d": {"electrons_per_atom": 1.0, "centre_eV": -5.19, "lower_mark_eV": -7.2, "upper_mark_eV": -3.4}, "Eu 4f": {"electrons_per_atom": 6.7, "centre_eV": -0.16, "lower_mark_eV": -0.4, "upper_mark_eV": 0.0}, "W 5d": {"electrons_per_atom": 3.1, "centre_eV": -6.73, "lower_mark_eV": -7.3, "upper_mark_eV": -4.2}, "O 2p": {"electrons_per_atom": 4.9, "centre_eV": -4.86, "lower_mark_eV": -6.9, "upper_mark_eV": -3.5}}, "states_at_the_fermi_level_per_eV_per_atom": 0.22, "mean_states_per_eV_per_atom_in_ranges_from_the_fermi_level": {"−1.5 to 0 eV": 0.47, "−0.3 to 0 eV": 2.33, "0 to 0.3 eV": 0.081, "0 to 1.5 eV": 0.4}, "shares_at_the_fermi_level_percent": {"Eu 4f": 93, "O 2p": 3, "W 5d": 2, "Ra 6d": 1, "Eu 5d": 1, "the rest": 1}, "states_at_the_fermi_level_per_eV_per_atom_of_its_element": {"Ra 6d": 0.007, "Eu 5d": 0.013, "Eu 4f": 2.0, "W 5d": 0.052, "O 2p": 0.01}}, "ground_state": {"method": "r²SCAN", "program": "our DFT code", "energy_above_hull_meV_per_atom": 0, "magnetic_order": "ferromagnetic"}, "notes_on_the_results": {"notes": ["Averaged over about 0.1 eV, the curve that gives the ranges' means has 1.060 at its own Fermi level, so the figures at the Fermi level depend much on how the states are smeared and sampled.", "Within 1.5 eV of the Fermi level the density of states, per eV and atom and averaged over about 0.1 eV, is highest (2.23) at −0.15 eV. It stays above half of that from −0.33 to −0.03 eV. Unaveraged, it is under 0.002, as in a gap or a very light band, from about −3.19 to −0.34 eV.", "The remaining notes are on the crystal's structure and ground state.", "The crystal's relaxation began in space group C2/m with 10 atoms in the primitive cell, and ended within 0.03 Å of the higher symmetry of space group Fm-3m.", "r²SCAN puts europium's filled 4f states too high, which often closes a gap, and then makes its magnetic order unreliable. In that functional the crystal's electrons nearly fill whole bands, so the real one may well be a semiconductor."]}, "run_times": {"this_property": ["Our DFT code, r²SCAN single point with density of states, 4 runs (10 atoms, 13×13×13 k-mesh for the density of states, spin-polarised): from 2.8 min (7×7×7 k-mesh) to 5.2 min (11×11×11 k-mesh) on 16 vCPUs (Intel Xeon), summing to 16 min.", "Of these, the runs added for the analysis of the shells (methods run: r²SCAN) used 2.1 vCPU-hours.", "Of these, the runs added for the analysis of the Fermi level (methods run: r²SCAN) used 2.1 vCPU-hours.", "A calculation may also rest on runs that weren't added for it."]}}